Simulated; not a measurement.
{"formula": "Na2LuF6", "space_group": "P1", "property": "altermagnetism and spin splitting", "method": {"name": "r²SCAN", "program": "dft", "known_error": "Its classing of a given order agreed with a second analysis for all 137 antiferromagnets in our tests, so it is as sure as the calculated order and structure."}, "notes": ["These values belong to the calculated collinear order, which may well not be the real one, and another order would have others.", "The remaining notes are on the crystal's structure and ground state.", "r²SCAN puts Lu's filled 4f levels above fluorine's 2p band, so a fluoride's gap can be too narrow in r²SCAN. In our tests two Lu fluorides' gaps lay 1.2 to 1.3 eV under those with Y in place of Lu, against 0.2 to 0.3 in HSE06.", "Where the moments lie on non-metals, the gap in r²SCAN can be far narrower than a hybrid functional's.", "r²SCAN can choose the wrong magnetic order, or give one to a crystal that really has none."], "caution": "The crystal's structure or ground state is in some doubt; see the notes after the results.", "structure": {"cell": {"a": 3.455, "b": 5.719, "c": 6.051, "alpha": 63.51, "beta": 87.04, "gamma": 86.36}, "sites": [["Na", "1a", 0, 0, 0], ["Na", "1a", 0.0267, 0.364, 0.2706], ["Lu", "1a", 0.4929, 0.6259, 0.6581], ["F", "1a", 0.0139, 0.3904, 0.6394], ["F", "1a", 0.4751, 0.6718, 0.2764], ["F", "1a", 0.4953, 0.2779, 0.0091], ["F", "1a", 0.5471, 0.0584, 0.5626], ["F", "1a", 0.9728, 0.9085, 0.4094], ["F", "1a", 0.9874, 0.6837, 0.873]], "relaxed_in": "r²SCAN", "starting_structure": "a guess, made by putting other elements into another crystal's structure, and relaxing or resizing it with learned potentials"}, "values": {"is_altermagnet": false, "largest_spin_moment_within_a_sphere_μB": 0.46}, "ground_state": {"method": "r²SCAN", "program": "dft", "energy_above_hull_meV_per_atom": 44, "magnetic_order": "antiferromagnetic", "kind_of_order_is_decided_in_this_method": false}, "notes_on_the_results": {"notes": ["In the calculated order, spins are parallel out to 2.04 Å, and opposed in half of the F4–F5 pairs at 2.58 Å and in half of the F4–F4 pairs at 3.46 Å. An element's sites are numbered as they come in the structure. The real crystal's pattern can be another.", "It isn't an altermagnet, since a translation takes one spin's atoms to the other's, which makes the two spins' bands the same at every k-point. None of the orders that were searched is one.", "The remaining notes are on the crystal's structure and ground state.", "The crystal's relaxation began in space group P321 with 9 atoms in the primitive cell, and didn't keep that symmetry.", "Against the structure on which the magnetic orders were first compared, the lowest one's relaxation strains the crystal by up to 6.1% and shifts atoms by up to 0.40 Å."]}}